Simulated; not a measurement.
{"series": "Core-level shifts of Be in diamond", "what_changes": "its site, its partner and the charge", "about": "These values are gathered from the members' own records, and the series may have further members that aren't given here. A pair of members is compared in the methods that have both. The methods disagree on it if two put it in opposite orders, each by more than any stated margin, and it's otherwise too close to tell if one is within that margin. Signs are counted likewise. A percentage is null where the mean size is within the margin. Agreement between methods doesn't show that they're right.", "quantities": [{"quantity": "its Be 1s shift, against the line of Be_C(-2) in the same crystal, in eV", "methods_and_checks": ["Each is a ΔSCF shift in VASP, with a whole core hole, on r²SCAN's structure in a cell of 216 sites, and is positive for a higher binding energy. A small v is a vacancy. This method missed its lab check: r²SCAN's shifts of hosts' atoms were a mean 56% off those measured for the same bonds at surfaces, at interfaces and in films, mostly too large at charged defects and too small at neutral ones, and its shifts of guests were 89% off. That of Si–H in silicon had the wrong sign, and no metal's line was checked. For Be 1s, r²SCAN's initial-state shifts are rough, and so are its screening parts. The whole shifts aren't affected. With one k-point, atoms that should be alike beside a deep defect in silicon can differ in their places and shifts, and the most shifted of them is the one given. This host has shown the same error."], "members": [{"member": "Al_C–Be_C(-1)", "note": "The Be has 6 C at 1.62 to 1.93 Å and 1 Al at 1.96 Å.", "r²SCAN": 5.55, "HSE06": 5.65, "PBEsol": 5.31}, {"member": "As_C–Be_C(+1)", "note": "The Be has 6 C at 1.64 to 1.95 Å and 1 As at 1.97 Å.", "r²SCAN": 7.89, "HSE06": 8.04, "PBEsol": 7.63}, {"member": "As_C–Be_C(-1)", "note": "The Be has 3 C at 1.61 Å and 1 As at 1.81 Å.", "r²SCAN": 1.62, "HSE06": 1.64, "PBEsol": 1.65}, {"member": "B_C–Be_C(-1)", "note": "The Be has 3 C at 1.60 Å and 1 B at 2.02 Å.", "r²SCAN": 2.97, "HSE06": 3.15, "PBEsol": 2.92}, {"member": "Be_C–Be_C(-2)", "note": "The Be has 3 C at 1.60 Å and 1 Be at 2.00 Å.", "r²SCAN": 2.14, "HSE06": 2.28, "PBEsol": 2.06}, {"member": "Be_C–Ge_C(0)", "note": "The Be has 6 C at 1.62 to 1.97 Å and 1 Ge at 1.98 Å.", "r²SCAN": 6.33, "HSE06": 6.46, "PBEsol": 6.1}, {"member": "Be_C–H_i(-1)", "note": "The Be has 1 H at 1.22 Å and 4 C at 1.59 to 1.87 Å.", "r²SCAN": 2.65, "HSE06": 2.69, "PBEsol": 2.6}, {"member": "Be_C–Mg_C(-2)", "note": "The Be has 6 C at 1.61 to 1.95 Å and 1 Mg at 1.92 Å. A list of an atom's neighbours stops at twelve or fourteen, and may skip mere contacts, so more atoms can lie within its range of lengths.", "r²SCAN": 4.32, "HSE06": 4.38, "PBEsol": 4.1}, {"member": "Be_C–N_C(-1)", "note": "The Be has 3 C at 1.64 Å and 1 N at 1.65 Å.", "r²SCAN": 1.98, "HSE06": 2.02, "PBEsol": 1.93}, {"member": "Be_C–O_C(-2)", "note": "The Be has 1 O at 1.59 Å and 3 C at 1.64 to 1.65 Å.", "r²SCAN": 1.71, "HSE06": 1.73, "PBEsol": 1.64}, {"member": "Be_C–O_C(0)", "note": "The Be has 3 C at 1.63 Å and 1 O at 1.68 Å.", "r²SCAN": 3.5, "HSE06": 3.57, "PBEsol": 3.44}, {"member": "Be_C–S_C(0)", "note": "The Be has 3 C at 1.61 Å and 1 S at 1.76 Å.", "r²SCAN": 3.19, "HSE06": 3.25, "PBEsol": 3.2}, {"member": "Be_C–Si_C(0)", "note": "The Be has 6 C at 1.62 to 1.95 Å and 1 Si at 1.95 Å.", "r²SCAN": 6.68, "HSE06": 6.8, "PBEsol": 6.42}, {"member": "Be_C–Sn_C(0)", "note": "The Be has 6 C at 1.66 to 1.89 Å and 1 Sn at 2.06 Å.", "r²SCAN": 7.13, "HSE06": 7.24, "PBEsol": 6.83}], "agreement": {"margin": 0.1, "all methods": {"on_each_member's_sign": {"agree": 14, "disagree": 0}, "on_each_pair's_order": {"agree": 89, "disagree": 0, "too_close_to_tell": 2}}, "HSE06 against r²SCAN": {"on_each_member's_sign": {"agree": 14, "disagree": 0}, "on_each_pair's_order": {"agree": 89, "disagree": 0, "too_close_to_tell": 2}, "mean_difference": 0.0886, "mean_absolute_difference_as_percent_of_the_mean_size": 2.2, "mean_absolute_difference_in_changes_between_members_as_percent_of_their_mean_size": 2.4}, "PBEsol against r²SCAN": {"on_each_member's_sign": {"agree": 14, "disagree": 0}, "on_each_pair's_order": {"agree": 90, "disagree": 0, "too_close_to_tell": 1}, "mean_difference": -0.131, "mean_absolute_difference_as_percent_of_the_mean_size": 3.3, "mean_absolute_difference_in_changes_between_members_as_percent_of_their_mean_size": 5.1}}}]}